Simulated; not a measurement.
{"material": "R-3m GeSb₂Te₄(0001) on I-42m Ag₂ZnSnS₄(110)", "family": "junctions of semiconductors and insulators", "design": {"substrate": "Ag2ZnSnS4", "film": "GeSb2Te4", "fit": 1}, "method": "One abrupt interface between two stoichiometric slabs in vacuum, at 0 K, with the film strained to the substrate. Indices are on the axes of each space group's standard setting. Each crystal was relaxed beforehand in r²SCAN+rVV10 in VASP. The learned potential PET-MAD ranked its faces and endings, and with D3 chose the arrangement, and but for magnetic metals and some other magnets set the film's thinning and inner displacements and each slab's far face, which DFT holds as they are. r²SCAN+rVV10 in our DFT code (PAW, 480 eV, dipole correction) relaxed up to 6 Å on each side of the interface, and the same atoms of each slab alone, for up to three pairs of endings. The values are those of the pair with the highest work of separation less the cost of its two cuts, which is the potential's less what the bare slabs gain in DFT. Band edges are those of the unstrained bulk crystals in HSE06, plus any spin–orbit shift, lined up by the atoms' potentials in each slab's middle, and followed to the interface along any field there. The spin–orbit shifts of GeSb₂Te₄ are HSE06's own, on that build. They're how far the whole zone's edges move, against the mean potential, when the coupling is turned on. The spin–orbit shifts of Ag₂ZnSnS₄ are from r²SCAN in VASP.", "check_against_measurements": {"summary": "The valence offsets were compared with published measurements on 103 pairs, whatever face was measured, and the conduction offsets on 40, many of them derived from measured gaps. They were 0.91 and 0.93 eV off (root mean square). Half of the valence offsets were within 0.38 eV, but 19 missed by over 1 eV, and the worst by 3.9 eV. Sorted afterwards, those with a face that is said to be made neutral by a partly filled plane, or with a warning of a field, did no better than predicting no change, and those with a gap of over 6 eV were about 1.2 eV off. The work and the dipole are unchecked. About a fifth of the library was added after this comparison: most of its magnets, ordered alloys and semimetals, every crystal of over 24 atoms, and those with Pr, Nd or a noble gas.", "properties": {"valence offset": {"bar": "missed, with a mean error in a change of 0.92 eV, against a bar of 0.35 and 1.76 for predicting no change", "least_change_taken_as_resolved": "0.95 eV"}, "conduction offset": {"bar": "missed, with a mean error in a change of 0.70 eV, against a bar of 0.35 and 1.42 for predicting no change", "least_change_taken_as_resolved": "0.95 eV"}}}, "known_limit": "Our DFT code often warns that a k-mesh, which is shifted off Γ, lacks the crystal's symmetry. For 107 bulk crystals with that warning, the HSE06 gaps were within 0.1 eV of VASP's. Its effect on the slabs is untested.", "warnings": ["GeSb₂Te₄ is a small ordered cell, which stands for a crystal whose mixed atoms are usually disordered. Its gap and band edges may differ from a random one's by a few tenths of an eV.", "Nothing tests how far the two crystals would react in time, or whether this interface could be grown. Other faces, endings or oxygen contents can give very different values."], "caution": "Some of these results are doubtful; see the notes after them.", "substrate": {"formula": "Ag2ZnSnS4", "space_group": "I-42m", "lattice_lengths_A": [5.451, 5.451, 12.152], "face": "(110)", "cells_in_the_ending": 1, "outer_planes_before_relaxing": "AgS, ZnSnS₂ at 2.0 Å (the cut goes through a plane of Ag₂S₂, and leaves it partly filled, with AgS)", "on_the_relaxed_bare_face": "each element's outermost atom lies at a depth of 0.0 Å for S, 0.9 Å for Ag, 2.0 Å for Sn and 2.6 Å for Zn", "hse06_gap_eV": 1.32, "r2scan_rvv10_gap_without_spin_orbit_coupling_eV": 0.64, "spin_orbit_coupling_included": true, "bare_ionisation_energy_eV": 6.53, "bare_electron_affinity_eV": 5.2}, "film": {"formula": "GeSb2Te4", "space_group": "R-3m", "lattice_lengths_A": [4.26, 4.26, 41.25], "face": "(0001)", "cells_in_the_ending": 1, "outer_planes_before_relaxing": "Te, Sb at 1.7 Å", "on_the_relaxed_bare_face": "each element's outermost atom lies at a depth of 0.0 Å for Te, 1.7 Å for Sb and 5.4 Å for Ge", "note": "The lattice lengths are the unstrained crystal's, and the bare levels the strained film's.", "hse06_gap_eV": 0.12, "r2scan_rvv10_gap_without_spin_orbit_coupling_eV": 0.31, "spin_orbit_coupling_included": true, "bare_ionisation_energy_eV": 4.57, "bare_electron_affinity_eV": 4.45}, "fit": "3 cells of GeSb₂Te₄(0001) on 1 of Ag₂ZnSnS₄(110), with [1-100] along [1-11], in 46.8 Å² and 90 atoms; the film is strained by +4.5% and −4.9% in the plane and +0.6% along its normal", "values": {"valence_offset_eV": 1.06, "conduction_offset_eV": -0.14, "work_of_separation_J_per_m2": 0.32, "shortest_distance_across_A": 2.96, "interface_dipole_eV": -0.9, "alignment": "between types I and II, as the two conduction edges are nearly level"}, "standard_errors": {"valence_offset_eV": 0.2, "conduction_offset_eV": 0.2, "interface_dipole_eV": 0.2}, "definitions": {"valence_offset_eV": "The film's valence edge less the substrate's.", "conduction_offset_eV": "The film's conduction edge less the substrate's.", "work_of_separation_J_per_m2": "The energy to part the interface into two relaxed slabs, with the film still strained.", "shortest_distance_across_A": "The shortest distance between an atom of the substrate and one of the film.", "interface_dipole_eV": "How far joining raises the film's levels against the substrate's, from where a common vacuum level puts them.", "standard_errors": "Rough allowances for tied endings, a field in a slab, charge in r²SCAN's bands or a semimetal's gap on the k-mesh. They aren't statistical, and leave out the method's own error."}, "search": ["the learned potential PET-MAD, with D3's dispersion, relaxed 32 placings, and has a work of separation of 0.31 J/m² for this one", "Ag₂ZnSnS₄ ends, before relaxing and in one cell of its face, in AgS, ZnSnS₂ at 2.0 Å (the cut goes through a plane of Ag₂S₂, and leaves it partly filled, with AgS)", "GeSb₂Te₄ ends, before relaxing and in one cell of its face, in Te, Sb at 1.7 Å"], "other_endings": [], "bonding": "shortest distance across 2.96 Å (Te–Ag, the film's atom first); contacts within 1.17 times their covalent radii and 0.7 Å of both atoms' shortest: Te–Ag 4.3 per nm² at 2.96–2.99 Å", "structure": {"cell_A": [[7.195, 0.0, 0.0], [-3.066, 6.509, 0.0], [0.0, 0.0, 64.0]], "symbols": "S Ag Zn Sn S S S Ag Ag S Zn Sn S S S Ag Ag S Zn Sn S S S Ag Ag S Zn Sn S S S Ag Ag S Zn Sn S S S Ag Ag S Zn Sn S S Ag S Te Sb Te Ge Te Sb Te Te Sb Te Ge Te Sb Te Te Sb Te Ge Te Sb Te Te Sb Te Ge Te Sb Te Te Sb Te Ge Te Sb Te Te Sb Te Ge Te Sb Te", "substrate_atoms": 48, "positions_from_the_learned_potential_A": [[-2.11, 5.61, 6.94], [0.05, 5.73, 7.8], [1.78, 3.29, 9.56], [-2.94, 6.49, 8.93], [1.97, 5.53, 9.13], [-0.13, 2.4, 8.79], [3.32, 2.48, 11.01], [-1.34, 3.27, 10.82], [0.46, 6.43, 10.99], [-1.95, 5.74, 11.05], [-3.07, 6.51, 12.94], [2.06, 3.25, 12.94], [-0.17, 2.34, 12.94], [1.94, 5.67, 12.94], [-1.88, 5.76, 14.82], [0.53, 6.51, 14.87], [-1.53, 3.25, 14.87], [3.25, 2.51, 14.92], [2.06, 3.25, 16.79], [-3.07, 6.51, 16.79], [1.89, 5.59, 16.79], [-0.12, 2.42, 16.79], [3.25, 2.51, 18.67], [-1.53, 3.25, 18.72], [0.53, 6.51, 18.72], [-1.88, 5.76, 18.77], [-3.07, 6.51, 20.65], [2.06, 3.25, 20.65], [-0.17, 2.34, 20.65], [1.94, 5.67, 20.65], [-1.88, 5.76, 22.53], [0.53, 6.51, 22.58], [-1.53, 3.25, 22.58], [3.25, 2.51, 22.62], [2.06, 3.25, 24.5], [-3.07, 6.51, 24.5], [1.89, 5.59, 24.5], [-0.12, 2.42, 24.5], [3.23, 2.4, 26.3], [5.61, 3.21, 26.44], [0.76, 6.41, 26.7], [-1.85, 5.76, 26.48], [6.84, 0.04, 27.93], [2.15, 3.05, 28.37], [-0.22, 2.28, 28.38], [1.97, 5.46, 28.72], [5.48, 2.41, 30.39], [3.11, 1.76, 30.08], [-1.97, 5.79, 57.06], [0.1, 1.51, 55.36], [2.56, 1.59, 53.34], [-1.83, 6.03, 51.68], [0.23, 1.71, 49.99], [3.01, 6.09, 47.97], [-1.77, 6.11, 46.26], [0.17, 1.61, 43.26], [2.58, 1.63, 41.56], [-1.84, 6.01, 39.54], [0.22, 1.69, 37.85], [3.01, 6.13, 36.17], [-1.71, 6.16, 34.17], [0.33, 1.91, 32.43], [4.87, 1.45, 57.06], [3.88, 3.68, 55.36], [-0.87, 3.76, 53.34], [5.01, 1.69, 51.68], [4.01, 3.88, 49.99], [2.65, 1.75, 47.97], [5.07, 1.77, 46.26], [3.94, 3.78, 43.26], [-0.84, 3.8, 41.56], [5.0, 1.67, 39.54], [3.99, 3.86, 37.85], [2.68, 1.78, 36.26], [5.14, 1.86, 34.14], [4.2, 4.2, 32.42], [1.45, 3.62, 57.06], [0.45, 5.85, 55.36], [2.91, 5.93, 53.34], [1.59, 3.86, 51.68], [0.59, 6.05, 49.99], [-0.77, 3.92, 47.97], [1.65, 3.94, 46.26], [0.52, 5.95, 43.26], [2.93, 5.97, 41.56], [1.58, 3.84, 39.54], [0.57, 6.03, 37.85], [-0.72, 3.98, 36.15], [1.7, 4.04, 34.18], [0.72, 6.19, 32.51]], "relaxed_positions_A": [[-2.11, 5.61, 6.94], [0.05, 5.73, 7.8], [1.78, 3.29, 9.56], [-2.94, 6.49, 8.93], [1.97, 5.53, 9.13], [-0.13, 2.4, 8.79], [3.32, 2.48, 11.01], [-1.34, 3.27, 10.82], [0.46, 6.43, 10.99], [-1.95, 5.74, 11.05], [-3.07, 6.51, 12.94], [2.06, 3.25, 12.94], [-0.17, 2.34, 12.94], [1.94, 5.67, 12.94], [-1.88, 5.76, 14.82], [0.53, 6.51, 14.87], [-1.53, 3.25, 14.87], [3.25, 2.51, 14.92], [2.06, 3.25, 16.79], [-3.07, 6.51, 16.79], [1.89, 5.59, 16.79], [-0.12, 2.42, 16.79], [3.25, 2.51, 18.67], [-1.53, 3.25, 18.72], [0.53, 6.51, 18.72], [-1.88, 5.76, 18.77], [-3.07, 6.51, 20.65], [2.06, 3.25, 20.65], [-0.17, 2.34, 20.65], [1.94, 5.67, 20.65], [-1.88, 5.76, 22.53], [0.53, 6.51, 22.58], [-1.53, 3.25, 22.58], [3.25, 2.51, 22.62], [2.06, 3.25, 24.5], [-3.07, 6.51, 24.5], [1.89, 5.59, 24.5], [-0.12, 2.42, 24.5], [3.24, 2.39, 26.29], [5.61, 3.23, 26.44], [0.77, 6.42, 26.71], [-1.85, 5.77, 26.47], [6.85, 0.05, 27.94], [2.15, 3.04, 28.36], [-0.23, 2.3, 28.39], [1.98, 5.46, 28.72], [5.45, 2.4, 30.37], [3.09, 1.72, 30.06], [-1.96, 5.8, 57.09], [0.11, 1.51, 55.39], [2.57, 1.6, 53.37], [-1.82, 6.03, 51.72], [0.24, 1.72, 50.02], [3.02, 6.09, 48.0], [-1.76, 6.12, 46.3], [0.18, 1.61, 43.29], [2.59, 1.64, 41.6], [-1.82, 6.02, 39.57], [0.23, 1.69, 37.88], [3.02, 6.12, 36.17], [-1.7, 6.18, 34.15], [0.32, 1.9, 32.43], [4.88, 1.46, 57.09], [3.89, 3.68, 55.39], [-0.85, 3.77, 53.37], [5.02, 1.69, 51.72], [4.02, 3.88, 50.02], [2.66, 1.75, 48.0], [5.08, 1.78, 46.3], [3.95, 3.78, 43.29], [-0.83, 3.81, 41.6], [5.02, 1.68, 39.57], [4.0, 3.86, 37.88], [2.69, 1.78, 36.27], [5.14, 1.86, 34.16], [4.22, 4.17, 32.44], [1.46, 3.63, 57.09], [0.47, 5.85, 55.39], [2.92, 5.94, 53.37], [1.6, 3.86, 51.72], [0.6, 6.05, 50.02], [-0.76, 3.92, 48.0], [1.66, 3.95, 46.3], [0.53, 5.95, 43.29], [2.94, 5.98, 41.6], [1.6, 3.85, 39.57], [0.58, 6.03, 37.88], [-0.71, 3.97, 36.15], [1.7, 4.04, 34.2], [0.74, 6.19, 32.5]], "largest_force_eV_per_A": 0.018}, "notes_on_the_results": {"warnings": ["Ag₂ZnSnS₄'s bare levels, and so the dipole, are those of its partly filled plane, and may be far from a real surface's. So may the line-up, where the crystals hardly bond.", "Alone, the slab of GeSb₂Te₄ has states deep in its gap, as a face that isn't fully reconstructed does. Its bare levels, the dipole and the work may therefore be far from a real surface's, and so may the line-up where the crystals hardly bond.", "Spin–orbit coupling may close or invert GeSb₂Te₄'s gap, so its edges may be out by a few tenths of an eV.", "In r²SCAN's narrower gaps the two crystals' bands overlap, so charge that passes between them may make the offsets too small.", "The comparison with measurements had no search of the whole zone, and took every spin–orbit shift from r²SCAN, so it doesn't test how the edges of GeSb₂Te₄ are found here."]}, "run_times": ["structure search with the learned potential PET-MAD and D3 (90 atoms): 165 s on 16 vCPUs (AMD EPYC).", "r²SCAN+rVV10 potentials and edges of a bulk crystal in our DFT code, 2 runs (7 to 8 atoms): 5 to 18 s each on 16 vCPUs (AMD EPYC, Intel Xeon).", "HSE06 band edges of a bulk crystal in our DFT code, 2 runs (7 to 8 atoms): 12 to 31 s each on 16 vCPUs (AMD EPYC).", "r²SCAN+rVV10 relaxation of a slab in our DFT code, 3 runs (42 to 90 atoms): 44 to 359 s each on 16 vCPUs (AMD EPYC, Intel Xeon).", "r²SCAN+rVV10 single point of a slab in our DFT code, 3 runs (42 to 90 atoms): 28 to 184 s each on 16 vCPUs (AMD EPYC, Intel Xeon).", "HSE06 band edges of Ag₂ZnSnS₄, at listed points and over the zone, in our DFT code (8 atoms): 12 s on 16 vCPUs (AMD EPYC).", "HSE06 band edges of GeSb₂Te₄, at listed points and over the zone, in our DFT code (7 atoms): 35 s on 16 vCPUs (Intel Xeon).", "HSE06 band edges of GeSb₂Te₄ over the zone, without and with spin–orbit coupling, each started from r²SCAN, in our DFT code (7 atoms): 131 s on 16 vCPUs (Intel Xeon)."]}